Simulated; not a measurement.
{"formula": "Fr2Zr(PO4)2", "space_group": "P-3m1", "property": "effective masses", "method": {"name": "r²SCAN without spin–orbit coupling or phonons, as the bare bands' conductivity masses, averaged over each edge's carriers at 300 K", "program": "The DFT code and BoltzTraP2 26.3.1"}, "notes": ["A carrier's mass is the harmonic mean over directions.", "The distance to the next band is the least at one k-point, among the states within 0.1 eV of the edge.", "Spin–orbit coupling on its heavy atoms can change the masses markedly.", "Values are capped at 50 mₑ. A heavier mass is only rough, and the interpolation's noise can make it far too light.", "The remaining notes are on the crystal's structure and ground state.", "Nearly all the compounds of Fr from which the hull is built are copies of like elements' compounds, so a missing competing phase is likelier than usual.", "The gap in r²SCAN is typically 20 to 30% too narrow, by our tests."], "caution": "Some of these results are doubtful; see the notes after them.", "values": {"electron_mass_mₑ": 1.4, "electron_masses_by_direction_mₑ": {"in the ab plane": 0.9, "along c": "over 50"}, "electron_density_of_states_mass_mₑ": 2.1, "effective_density_of_conduction_states_at_300_K_per_cm3": 7.5e+19, "conduction_bottom_at": "Γ", "distance_to_the_next_conduction_band_eV": 0.26, "hole_mass_mₑ": 6.2, "hole_masses_by_direction_mₑ": {"in the ab plane": 4.6, "along c": 22}, "hole_density_of_states_mass_mₑ": 15, "effective_density_of_valence_states_at_300_K_per_cm3": 1.5e+21, "valence_top_at": "L", "distance_to_the_next_valence_band_eV": 0.0}, "structure": {"cell": {"a": 5.478, "c": 9.646}, "sites": [["Fr", "2d", "1/3", "2/3", 0.342], ["Zr", "1a", 0, 0, 0], ["P", "2d", "1/3", "2/3", 0.8221], ["O", "2d", "1/3", "2/3", 0.6652], ["O", "6i", 0.1802, 0.8198, 0.877]], "relaxed_in": "r²SCAN", "starting_structure": "a guess, made by putting other elements into another crystal's structure, with its cell estimated from like compounds, by learned potentials and a fit to DFT's volumes"}, "ground_state": {"method": "r²SCAN", "program": "dft", "energy_above_hull_meV_per_atom": 0, "magnetic_order": "none"}, "notes_on_the_results": {"notes": ["Electrons, whose edge lies at Γ: 0.90 mₑ in the ab plane and 110 along c, with a harmonic mean of 1.35. Their density-of-states mass, with all bands and valleys, is 2.08 mₑ. At the edge's own wavevector, the next band lies 0.31 eV higher. Among the states within 0.1 eV of the edge, that vertical distance falls to about 0.26 eV.", "With spin–orbit coupling the valence top is at Γ, so the holes' masses may differ from these.", "The remaining notes are on the crystal's structure and ground state.", "The crystal's relaxation began in space group P-3 with 13 atoms in the primitive cell, and ended within 0.03 Å of the higher symmetry of space group P-3m1."], "on_the_method": {"known_error": "We have no test on bands as narrow as its holes', whose masses depend strongly on the functional, and whose real carriers often hop as small polarons, while in our tests the electrons' masses of 12 semiconductors were 8% off HSE06's."}}, "run_times": {"this_property": ["r²SCAN single point with band energies (13 atoms, 48 k-points, bands at 44 k-points): 23 s on 4 vCPUs (Intel Xeon).", "r²SCAN single point with band energies, 4 runs (13 atoms, 48 k-points): from 20 s (bands at 174 k-points) to 38 s (bands at 320 k-points) on 16 vCPUs (Intel Xeon), summing to 2.0 min.", "BoltzTraP2, band interpolation and Boltzmann transport (13 atoms, 9 bands, 479 irreducible k-points): 7 s on 4 vCPUs (AMD EPYC).", "Together these used 33 vCPU-minutes."]}}